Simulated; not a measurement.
{"formula": "Gd6OsO12", "space_group": "R-3", "property": "effective masses", "method": {"name": "r²SCAN without spin–orbit coupling or phonons, as the bare bands' conductivity masses, averaged over each edge's carriers at 300 K", "program": "The DFT code and BoltzTraP2 26.3.1"}, "notes": ["A carrier's mass is the harmonic mean over directions.", "The distance to the next band is the least at one k-point, among the states within 0.1 eV of the edge.", "The masses are averaged over magnetic domains.", "A density-of-states mass is that of one band with both spins which would hold as many carriers.", "Spin–orbit coupling on its heavy atoms can change the masses markedly.", "The moments are held in their order, which a real crystal may have lost at 300 K. Another order, even of nearly the same energy, can halve or double a heavy mass.", "Coordinates of k are in the reciprocal axes of the conventional cell.", "The remaining notes are on the crystal's structure and ground state.", "The magnetic orders were compared without spin–orbit coupling, which is strong on Os, and can change which is lowest.", "r²SCAN can choose the wrong magnetic order, or give one to a crystal that really has none."], "caution": "Some of these results are doubtful; see the notes after them.", "values": {"electron_mass_mₑ": 7.9, "electron_masses_by_direction_mₑ": {"in the ab plane": 9.8, "along c": 5.7}, "electron_density_of_states_mass_mₑ": 5.8, "effective_density_of_conduction_states_at_300_K_per_cm3": 3.5e+20, "conduction_bottom_at": "zone-boundary point k = (0.5, 0, 0.5)", "distance_to_the_next_conduction_band_of_its_spin_eV": 3.43, "distance_to_the_conduction_bottom_of_the_other_spin_eV": 0.59, "hole_mass_mₑ": 4.6, "hole_masses_by_direction_mₑ": {"in the ab plane": 4.2, "along c": 5.8}, "hole_density_of_states_mass_mₑ": 3.8, "effective_density_of_valence_states_at_300_K_per_cm3": 1.9e+20, "valence_top_at": "near k = (0.56, 0.04, 0.24)", "distance_to_the_next_valence_band_of_its_spin_eV": 0.09, "distance_to_the_valence_top_of_the_other_spin_eV": 0.97}, "structure": {"cell": {"a": 9.894, "c": 9.461}, "sites": [["Gd", "18f", 0.0445, 0.2556, 0.6452], ["Os", "3a", 0, 0, 0], ["O", "18f", 0.0343, 0.2246, 0.4017], ["O", "18f", 0.0405, 0.1826, 0.8906]], "relaxed_in": "r²SCAN", "starting_structure": "a guess, made by putting other elements into another crystal's structure, and relaxing or resizing it with learned potentials"}, "ground_state": {"method": "r²SCAN", "program": "dft", "energy_above_hull_meV_per_atom": 0, "magnetic_order": "ferrimagnetic", "kind_of_order_is_decided_in_this_method": false}, "notes_on_the_results": {"notes": ["The gap of these bands, 0.24 eV, is well under HSE06's, 1.39, but HSE06 can overstate the gaps of such compounds, so either may be the nearer.", "The real crystal may be a metal, without these band edges.", "The remaining notes are on the crystal's structure and ground state.", "The magnetic order is undecided, since the lowest states are too close to rank with confidence.", "The gap depends on the order: in r²SCAN and on the same k-points, another state, with opposed spins and no net moment, has a gap that is 0.10 eV wider.", "In its magnetic order, a distortion strains the crystal by up to 0.7% and shifts atoms by up to 0.04 Å, which is averaged out in the structure that is given.", "Without a U, the gap in r²SCAN of a compound with moments on an open d shell can be several times too narrow."], "on_the_method": {"known_error": "We have no test on magnets or on bands as narrow as its electrons' and holes', whose masses depend strongly on the functional, and whose real carriers often hop as small polarons."}}, "run_times": {"this_property": ["r²SCAN single point with band energies, 5 runs (19 atoms, 432 k-points, spin-polarised): from 99 s to 2.8 min (both of those: bands at 320 k-points) on 16 vCPUs, summing to 12 min.", "BoltzTraP2, band interpolation and Boltzmann transport (19 atoms, 3 bands, 388 irreducible k-points): 3 s on 4 vCPUs (Intel Xeon).", "Together these used 3.2 vCPU-hours."]}}